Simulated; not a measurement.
{"formula": "Sr2Sb2O2Te3", "space_group": "C2/m", "property": "Seebeck coefficient against doping and temperature", "of": {"carriers": "holes"}, "method": {"name": "Boltzmann equation at a constant relaxation time, on HSE06's bands with spin–orbit coupling, as our own script fitted them to its levels and r²SCAN's", "program": "The DFT code and BoltzTraP2 26.3.1", "known_error": "In our tests on 16 doped crystals with gaps under 1 eV in r²SCAN, it missed 66 measured coefficients by 20 μV/K in the median, and nine in ten by under 70. Our checks add no k-points between the lines that a note describes, so a value can occasionally be off by several times what they show, above all where many bands cross near an edge, as in a supercell."}, "notes": ["The undoped values hang on the gap, and the coefficient above all on the assumption that electrons and holes have the same relaxation time. At 300 K they hold only for a perfect crystal, since a real one's defects can outnumber so few carriers.", "Each mass is that of one parabolic band with as many holes and the same conductivity or Seebeck coefficient. Those are of the holes alone, and count the undoped crystal's own among them.", "The values without an axis are for grains of all orientations side by side. In so low a symmetry the axes are the conductivity's principal ones, which are found anew at each doping and temperature.", "While one sign of carrier conducts, the coefficient depends on how the relaxation time changes with energy, and not on its length. The second set of values has scattering in proportion to the density of states, which in doped crystals missed measurements by more, nearly always falling short, and sometimes had the wrong sign.", "The highest power factor is sought among the dopings of 10¹⁷ to 10²¹ per cm³ that give the coefficient the carriers' own sign, and leave the Fermi level within 0.5 eV of the gap.", "Doping only moves the Fermi level in the static crystal's bands, which is crude at 10²¹ per cm³. Phonon drag and polarons are left out, and whether the crystal can be so doped or so heated isn't calculated.", "The remaining notes are on the crystal's structure and ground state.", "Without spin–orbit coupling, a narrow gap in r²SCAN+rVV10 of a compound of Sb, Te, Hg or Tl can be too wide as well as too narrow."], "values": {"net_doping_per_cm3": [1e+18, 1e+19, 1e+20, 1e+21], "seebeck_coefficient_microvolt_per_K": {"300 K": [349, null, 78, null], "600 K": [422, 289, 139, null], "900 K": [null, 308, 188, null]}, "seebeck_coefficient_with_scattering_by_density_of_states_microvolt_per_K": {"300 K": [289, null, 33, null], "600 K": [371, 194, null, null], "900 K": [264, 244, null, null]}, "seebeck_coefficient_by_axis_microvolt_per_K": {"best conducting": {"300 K": [null, null, 76, null], "600 K": [null, null, 136, null], "900 K": [null, 292, 184, null]}, "second": {"300 K": [null, null, 81, null], "600 K": [null, null, 145, null], "900 K": [121, null, 194, null]}, "third": {"300 K": [null, null, null, null], "600 K": [null, null, null, null], "900 K": [null, null, null, null]}}, "conductivity_over_relaxation_time_1e18_per_ohm_m_s": {"300 K": [null, null, 11, null], "600 K": [null, null, 10, null], "900 K": [null, null, 9.9, null]}, "conductivity_over_relaxation_time_by_axis_1e18_per_ohm_m_s": {"best conducting": {"300 K": [null, null, 17, null], "600 K": [null, null, 16, null], "900 K": [0.88, 1.8, 15, null]}, "second": {"300 K": [null, null, 13, null], "600 K": [null, null, 12, null], "900 K": [0.58, null, 12, null]}, "third": {"300 K": [null, null, null, null], "600 K": [null, null, null, null], "900 K": [null, null, null, null]}}, "undoped_seebeck_coefficient_microvolt_per_K": {"300 K": null, "600 K": null, "900 K": null}, "undoped_seebeck_coefficient_with_scattering_by_density_of_states_microvolt_per_K": {"300 K": null, "600 K": 371, "900 K": 247}, "undoped_seebeck_coefficient_by_axis_microvolt_per_K": {"best conducting": {"300 K": null, "600 K": null, "900 K": null}, "second": {"300 K": null, "600 K": null, "900 K": 46}, "third": {"300 K": null, "600 K": null, "900 K": null}}, "undoped_conductivity_over_relaxation_time_1e18_per_ohm_m_s": {"300 K": null, "600 K": null, "900 K": null}, "undoped_conductivity_over_relaxation_time_by_axis_1e18_per_ohm_m_s": {"best conducting": {"300 K": null, "600 K": 0.083, "900 K": 0.86}, "second": {"300 K": null, "600 K": null, "900 K": 0.55}, "third": {"300 K": null, "600 K": null, "900 K": null}}, "undoped_carriers_of_each_sign_per_cm3": {"300 K": 470000000000000.0, "600 K": 2.4e+17, "900 K": 2.7e+18}, "fermi_level_below_the_valence_band_top_eV": {"300 K": [-0.04, 0.04, 0.19, null], "600 K": [-0.14, -0.01, 0.17, null], "900 K": [-0.18, -0.08, 0.13, null]}, "conductivity_mass_in_electron_masses": {"300 K": [null, null, 0.26, null], "600 K": [null, null, 0.27, null], "900 K": [null, null, 0.29, null]}, "seebeck_mass_in_electron_masses": {"300 K": [0.32, null, 0.58, null], "600 K": [0.44, 0.47, 0.59, null], "900 K": [null, 0.55, 0.62, null]}, "highest_power_factor_over_relaxation_time_1e10_W_per_m_K2_s": {"300 K": null, "600 K": null, "900 K": null}, "doping_at_that_power_factor_per_cm3": {"300 K": null, "600 K": null, "900 K": null}, "seebeck_coefficient_at_that_power_factor_microvolt_per_K": {"300 K": null, "600 K": null, "900 K": null}, "with_a_coefficient_of_at_least_100_microvolt_per_K": {"highest_power_factor_over_relaxation_time_1e10_W_per_m_K2_s": {"300 K": null}, "doping_at_that_power_factor_per_cm3": {"300 K": null}, "seebeck_coefficient_at_that_power_factor_microvolt_per_K": {"300 K": null}}, "gap_of_these_bands_eV": 0.53}, "structure": {"cell": {"a": 13.977, "b": 4.225, "c": 9.596, "beta": 121.16}, "sites": [["Sr", "4i", 0.1167, 0, 0.4064], ["Sb", "4i", 0.3103, 0, 0.8535], ["O", "4i", 0.3122, 0, 0.6483], ["Te", "2a", 0, 0, 0], ["Te", "4i", 0.3706, 0, 0.2849]], "relaxed_in": "r²SCAN+rVV10", "starting_structure": "a guess, made by putting other elements into another crystal's structure, and relaxing or resizing it with learned potentials"}, "ground_state": {"method": "r²SCAN+rVV10", "program": "dft", "energy_above_hull_meV_per_atom": 0, "magnetic_order": "none"}, "notes_on_the_results": {"notes": ["The bands are r²SCAN's, corrected by a fit to HSE06's own levels at 41 k-points. Near the edges the fit misses a point that is left out of it by about 5 meV, on average.", "The bands have a gap of 0.53 eV, against a gap of 0.33 eV in r²SCAN with spin–orbit coupling. HSE06 was made self-consistent on a thin k-mesh, which can widen a narrow gap by about 0.05 eV.", "Within 0.3 eV of their top, the valence bands have maxima at the zone-boundary point k = (1, 0, 0) (one valley) and at a point near k = (0, 0.23, 0.5) (2 valleys, 0.12 eV lower). Here k is in the reciprocal axes of the conventional cell. Valleys with a barrier of under 15 meV between them count as one. Where two bands cross, the interpolation can make the crossing look like a valley.", "The sums count the calculated bands' states within 1.2 eV of the band edges, with BoltzTraP2's limit on the Fermi function's argument (fd._FD_XMAX) set to 60. For the second set, our script finds the mean squared velocity at each energy in bins of 0.005 meV, on up to eight randomly shifted k-meshes.", "BoltzTraP2 interpolated the bands from 6,837 k-points that symmetry leaves distinct, and misses further points near the edges by about 1 meV. The crystal's lattice planes lie up to 8.2 Å apart, so each k-point near a band edge was put on a line of 16 across the zone, at right angles to those planes. As a check, the sums were repeated with lines of half as many, and with a Fourier series that is smoother from one line to the next, each time with other random shifts. That changes the given tables of Seebeck coefficients and conductivities by 5% or less, with a coefficient's size taken as at least 86 μV/K and at most 500. Any that it changes by over 5%, or doesn't give, is null, as is an axis's coefficient wherever its conductivity is. So is any mass or power factor that rests on one, or itself changes by over 10%, or whose best doping isn't settled.", "The undoped crystal's own electrons and holes change the coefficient by 10 μV/K or more up to 10¹⁸ per cm³ at 600 K and up to 10¹⁹ at 900 K, and the second set's often at heavier doping and lower temperature too. Those values hang on the gap, and on giving electrons and holes the same relaxation time.", "A Seebeck coefficient is also null where the Fermi level would lie over 0.5 eV beyond the gap, which wasn't calculated."]}, "run_times": {"this_property": ["r²SCAN single point, 2 runs (9 atoms): 10 s (48 k-points) and 15 s (189 k-points) on 4 vCPUs (AMD EPYC).", "r²SCAN single point with band energies (9 atoms, 108 k-points, bands at 180 k-points): 12 s on 16 vCPUs (AMD EPYC).", "r²SCAN single point with band energies, 2 runs (9 atoms, 108 k-points): 16 s (bands at 39 k-points) and 16 s (bands at 15 k-points) on 4 vCPUs (AMD EPYC).", "r²SCAN+SOC single point with band energies, 11 runs (9 atoms, 81 k-points): from 8 s (bands at 6 k-points) to 94 s (bands at 102 k-points) on 16 vCPUs, summing to 6.5 min.", "Gaussian-process model of a hybrid's correction to the bands, 3 runs: 1 to 2 s each on 4 vCPUs (Intel Xeon), summing to 4 s.", "HSE06+SOC single point with band energies, 2 runs (9 atoms, 24 k-points, light settings): 74 s (bands at 18 k-points) and 2.5 min (bands at 12 k-points) on 16 vCPUs.", "r²SCAN+SOC single point with band energies, 47 runs (9 atoms, 81 k-points): from 36 s (bands at 132 k-points) to 3.4 min (bands at 133 k-points) on 16 vCPUs (Intel Xeon), summing to 65 min.", "BoltzTraP2, band interpolation and Boltzmann transport (9 atoms, 4 bands, 6,837 irreducible k-points): 12 min on 32 vCPUs (Intel Xeon).", "BoltzTraP2, band interpolation and Boltzmann transport, 2 runs (9 atoms, 4 bands): 4.8 min (3,425 irreducible k-points) and 10 min (6,837 irreducible k-points) on 16 vCPUs (AMD EPYC).", "BoltzTraP2, band interpolation and search for valleys (9 atoms, 4 bands, 598 irreducible k-points): 36 s on 4 vCPUs (AMD EPYC).", "Together these used 30 vCPU-hours."]}}